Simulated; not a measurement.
{"material": "Pna2₁ MgSiN₂(010) on P6₃mc AlN(11-20)", "family": "junctions of semiconductors and insulators", "design": {"substrate": "AlN", "film": "MgSiN2", "fit": 1}, "method": "One abrupt interface between two stoichiometric slabs in vacuum, at 0 K, with the film strained to the substrate. Indices are on the axes of each space group's standard setting. Each crystal was relaxed beforehand in r²SCAN+rVV10 in VASP. The learned potential PET-MAD ranked its faces and endings, and with D3 chose the arrangement, and but for magnetic metals and some other magnets set the film's thinning and inner displacements and each slab's far face, which DFT holds as they are. r²SCAN+rVV10 in our DFT code (PAW, 480 eV, dipole correction) relaxed up to 6 Å on each side of the interface, and the same atoms of each slab alone, for up to three pairs of endings. The values are those of the pair with the highest work of separation less the cost of its two cuts, which is the potential's less what the bare slabs gain in DFT. Band edges are those of the unstrained bulk crystals in HSE06, plus any spin–orbit shift from r²SCAN in VASP, lined up by the atoms' potentials in each slab's middle, and followed to the interface along any field there.", "check_against_measurements": {"summary": "The valence offsets were compared with published measurements on 103 pairs, whatever face was measured, and the conduction offsets on 40, many of them derived from measured gaps. They were 0.91 and 0.93 eV off (root mean square). Half of the valence offsets were within 0.38 eV, but 19 missed by over 1 eV, and the worst by 3.9 eV. Sorted afterwards, those with a face that is said to be made neutral by a partly filled plane, or with a warning of a field, did no better than predicting no change, and those with a gap of over 6 eV were about 1.2 eV off. The work and the dipole are unchecked. About a fifth of the library was added after this comparison: most of its magnets, ordered alloys and semimetals, every crystal of over 24 atoms, and those with Pr, Nd or a noble gas.", "properties": {"valence offset": {"bar": "missed, with a mean error in a change of 0.92 eV, against a bar of 0.35 and 1.76 for predicting no change", "least_change_taken_as_resolved": "0.95 eV"}, "conduction offset": {"bar": "missed, with a mean error in a change of 0.70 eV, against a bar of 0.35 and 1.42 for predicting no change", "least_change_taken_as_resolved": "0.95 eV"}}}, "warnings": ["Nothing tests how far the two crystals would react in time, or whether this interface could be grown. Other faces, endings or oxygen contents can give very different values."], "substrate": {"formula": "AlN", "space_group": "P6_3mc", "lattice_lengths_A": [3.102, 3.102, 4.972], "face": "(11-20)", "cells_in_the_ending": 1, "outer_planes_before_relaxing": "Al₂N₂, Al₂N₂ at 1.6 Å", "on_the_relaxed_bare_face": "each element's outermost atom lies at a depth of 0.0 Å for N and 0.2 Å for Al", "hse06_gap_eV": 5.64, "r2scan_rvv10_gap_without_spin_orbit_coupling_eV": 4.88, "spin_orbit_coupling_included": false, "bare_ionisation_energy_eV": 6.84, "bare_electron_affinity_eV": 1.2}, "film": {"formula": "MgSiN2", "space_group": "Pna2_1", "lattice_lengths_A": [5.261, 6.445, 4.974], "face": "(010)", "cells_in_the_ending": 1, "outer_planes_before_relaxing": "MgSiN, N at 0.4 Å, MgSiN at 1.7 Å, N at 2.0 Å", "on_the_relaxed_bare_face": "each element's outermost atom lies at a depth of 0.0 Å for N, 0.1 Å for Mg and 0.5 Å for Si", "note": "The lattice lengths are the unstrained crystal's, and the bare levels the strained film's.", "hse06_gap_eV": 5.59, "r2scan_rvv10_gap_without_spin_orbit_coupling_eV": 4.77, "spin_orbit_coupling_included": false, "bare_ionisation_energy_eV": 6.56, "bare_electron_affinity_eV": 0.97}, "fit": "1 cell of MgSiN₂(010) on 1 of AlN(11-20), with [001] along [0001], in 26.7 Å² and 96 atoms; the film is strained by +2.1% and +0.0% in the plane and −0.8% along its normal", "values": {"valence_offset_eV": -0.13, "conduction_offset_eV": -0.19, "work_of_separation_J_per_m2": 4.8, "shortest_distance_across_A": 1.79, "interface_dipole_eV": -0.42, "alignment": "between types I and II, as the two valence edges are nearly level"}, "standard_errors": {}, "definitions": {"valence_offset_eV": "The film's valence edge less the substrate's.", "conduction_offset_eV": "The film's conduction edge less the substrate's.", "work_of_separation_J_per_m2": "The energy to part the interface into two relaxed slabs, with the film still strained.", "shortest_distance_across_A": "The shortest distance between an atom of the substrate and one of the film.", "interface_dipole_eV": "How far joining raises the film's levels against the substrate's, from where a common vacuum level puts them."}, "search": ["the learned potential PET-MAD, with D3's dispersion, relaxed 32 placings of 2 pairs of endings, and has a work of separation of 4.82 J/m² for this one", "AlN ends, before relaxing and in one cell of its face, in Al₂N₂, Al₂N₂ at 1.6 Å", "MgSiN₂ ends, before relaxing and in one cell of its face, in MgSiN, N at 0.4 Å, MgSiN at 1.7 Å, N at 2.0 Å"], "other_endings": ["in the same DFT with MgSiN₂ ending in another arrangement of the same planes, which ranks 0.20 J/m² behind: valence offset −0.12 eV, conduction offset −0.18 eV, dipole −0.43 eV and work of separation 4.82 J/m², with a bare ionisation energy of 6.54 eV for MgSiN₂ and Si–N nearest across (its joined cell's furthest atom, of N, moved 0.14 Å)"], "bonding": "shortest distance across 1.79 Å (Si–N, the film's atom first); contacts within 1.17 times their covalent radii and 0.7 Å of both atoms' shortest: Si–N 3.7 per nm² at 1.79 Å, N–Al 7.5 per nm² at 1.86–1.93 Å, Mg–N 3.7 per nm² at 2.01 Å", "structure": {"cell_A": [[4.972, 0.0, 0.0], [0.0, 5.372, 0.0], [0.0, 0.0, 50.4]], "symbols": "Al Al N N Al Al N N Al Al N N Al Al N N Al Al N N Al Al N N Al Al N N Al Al N N Al Al N N Al Al N N Al Al N N Al Al N N N Si Mg N N Mg Si N N Si Mg N N Mg Si N N Si Mg N N Mg Si N N Si Mg N N Mg Si N N Si Mg N N Mg Si N N Si Mg N N Mg Si N", "substrate_atoms": 48, "positions_from_the_learned_potential_A": [[4.87, 0.73, 7.24], [2.38, 4.64, 7.23], [3.11, 0.9, 7.07], [0.62, 4.48, 7.07], [0.0, 3.57, 8.55], [2.49, 1.8, 8.55], [3.08, 3.58, 8.58], [0.59, 1.79, 8.59], [4.96, 0.89, 10.16], [2.48, 4.48, 10.16], [3.06, 0.91, 10.14], [0.58, 4.47, 10.14], [4.96, 3.58, 11.7], [2.48, 1.79, 11.7], [3.07, 3.58, 11.69], [0.58, 1.79, 11.69], [4.96, 0.9, 13.24], [2.48, 4.48, 13.24], [3.07, 0.9, 13.24], [0.58, 4.48, 13.24], [4.96, 3.58, 14.79], [2.48, 1.79, 14.79], [3.07, 3.58, 14.79], [0.58, 1.79, 14.79], [4.96, 0.9, 16.34], [2.48, 4.48, 16.34], [3.07, 0.9, 16.34], [0.58, 4.48, 16.34], [4.96, 3.58, 17.89], [2.48, 1.79, 17.89], [3.07, 3.58, 17.89], [0.58, 1.79, 17.89], [4.96, 0.89, 19.45], [2.48, 4.48, 19.43], [3.07, 0.9, 19.45], [0.58, 4.48, 19.44], [4.96, 3.58, 20.98], [2.48, 1.79, 21.0], [3.07, 3.58, 20.96], [0.58, 1.79, 21.01], [4.96, 0.88, 22.54], [2.48, 4.47, 22.52], [3.06, 0.89, 22.56], [0.58, 4.48, 22.51], [4.93, 3.62, 24.07], [2.51, 1.83, 24.09], [3.08, 3.55, 23.99], [0.58, 1.77, 24.16], [0.47, 1.91, 43.33], [4.9, 3.37, 42.85], [2.49, 1.84, 43.18], [3.27, 3.74, 42.96], [0.77, 4.32, 41.74], [0.05, 0.83, 41.64], [2.51, 4.41, 41.57], [2.92, 0.74, 41.39], [2.92, 3.43, 40.16], [2.48, 1.72, 39.99], [0.07, 3.55, 39.92], [0.75, 1.61, 39.8], [3.24, 1.08, 38.57], [2.55, 4.51, 38.4], [4.97, 0.98, 38.38], [0.44, 4.65, 38.19], [0.44, 1.96, 36.98], [4.97, 3.66, 36.79], [2.55, 1.82, 36.77], [3.24, 3.77, 36.6], [0.75, 4.3, 35.37], [0.06, 0.88, 35.21], [2.48, 4.41, 35.18], [2.93, 0.74, 34.99], [2.93, 3.42, 33.78], [2.48, 1.72, 33.59], [0.06, 3.56, 33.57], [0.75, 1.62, 33.41], [3.24, 1.08, 32.18], [2.55, 4.51, 32.01], [4.97, 0.98, 31.99], [0.44, 4.65, 31.8], [0.44, 1.96, 30.59], [4.97, 3.66, 30.41], [2.55, 1.82, 30.36], [3.24, 3.77, 30.22], [0.76, 4.31, 29.0], [0.07, 0.87, 28.81], [2.48, 4.4, 28.8], [2.93, 0.73, 28.58], [2.93, 3.41, 27.44], [2.47, 1.73, 27.2], [0.04, 3.56, 27.22], [0.75, 1.64, 27.02], [3.23, 1.11, 25.73], [2.52, 4.48, 25.68], [0.02, 0.91, 25.63], [0.44, 4.63, 25.55]], "relaxed_positions_A": [[4.87, 0.73, 7.24], [2.38, 4.64, 7.23], [3.11, 0.9, 7.07], [0.62, 4.48, 7.07], [0.0, 3.57, 8.55], [2.49, 1.8, 8.55], [3.08, 3.58, 8.58], [0.59, 1.79, 8.59], [4.96, 0.89, 10.16], [2.48, 4.48, 10.16], [3.06, 0.91, 10.14], [0.58, 4.47, 10.14], [4.96, 3.58, 11.7], [2.48, 1.79, 11.7], [3.07, 3.58, 11.69], [0.58, 1.79, 11.69], [4.96, 0.9, 13.24], [2.48, 4.48, 13.24], [3.07, 0.9, 13.24], [0.58, 4.48, 13.24], [4.96, 3.58, 14.79], [2.48, 1.79, 14.79], [3.07, 3.58, 14.79], [0.58, 1.79, 14.79], [4.96, 0.9, 16.34], [2.48, 4.48, 16.34], [3.07, 0.9, 16.34], [0.58, 4.48, 16.34], [4.96, 3.58, 17.89], [2.48, 1.79, 17.89], [3.07, 3.58, 17.89], [0.58, 1.79, 17.89], [4.96, 0.9, 19.45], [2.48, 4.48, 19.44], [3.07, 0.9, 19.45], [0.58, 4.48, 19.44], [4.96, 3.58, 20.98], [2.48, 1.79, 21.01], [3.07, 3.58, 20.97], [0.58, 1.79, 21.02], [4.96, 0.88, 22.56], [2.48, 4.46, 22.53], [3.06, 0.89, 22.57], [0.58, 4.47, 22.52], [4.93, 3.62, 24.08], [2.5, 1.82, 24.1], [3.08, 3.55, 24.0], [0.58, 1.77, 24.17], [0.47, 1.9, 43.37], [4.9, 3.36, 42.88], [2.5, 1.84, 43.21], [3.27, 3.74, 42.99], [0.78, 4.32, 41.78], [0.06, 0.83, 41.68], [2.51, 4.41, 41.6], [2.93, 0.74, 41.43], [2.93, 3.42, 40.19], [2.48, 1.71, 40.02], [0.08, 3.55, 39.95], [0.76, 1.6, 39.84], [3.24, 1.08, 38.6], [2.55, 4.5, 38.43], [4.97, 0.97, 38.41], [0.44, 4.64, 38.22], [0.44, 1.96, 37.01], [4.97, 3.66, 36.82], [2.55, 1.82, 36.8], [3.24, 3.76, 36.64], [0.75, 4.3, 35.4], [0.07, 0.87, 35.24], [2.49, 4.41, 35.22], [2.93, 0.73, 35.03], [2.93, 3.42, 33.82], [2.49, 1.72, 33.63], [0.07, 3.56, 33.6], [0.76, 1.61, 33.44], [3.24, 1.08, 32.21], [2.55, 4.5, 32.04], [4.97, 0.97, 32.02], [0.44, 4.64, 31.83], [0.44, 1.96, 30.62], [4.97, 3.66, 30.44], [2.56, 1.82, 30.4], [3.24, 3.77, 30.25], [0.76, 4.31, 29.03], [0.07, 0.88, 28.84], [2.48, 4.4, 28.83], [2.93, 0.73, 28.6], [2.93, 3.41, 27.45], [2.48, 1.73, 27.22], [0.05, 3.56, 27.25], [0.75, 1.65, 27.03], [3.22, 1.11, 25.74], [2.53, 4.48, 25.69], [0.03, 0.91, 25.64], [0.44, 4.63, 25.56]], "largest_force_eV_per_A": 0.047}, "run_times": ["structure search with the learned potential PET-MAD and D3 (96 atoms): 265 s on 16 vCPUs (AMD EPYC).", "r²SCAN+rVV10 potentials and edges of a bulk crystal in our DFT code, 2 runs (4 to 16 atoms): 4 to 6 s each on 16 vCPUs (AMD EPYC).", "HSE06 band edges of a bulk crystal in our DFT code, 2 runs (4 to 16 atoms): 8 to 16 s each on 16 vCPUs (AMD EPYC, Intel Xeon).", "r²SCAN+rVV10 relaxation of a slab in our DFT code, 5 runs (48 to 96 atoms): 27 to 158 s each on 16 vCPUs (AMD EPYC, Intel Xeon).", "r²SCAN+rVV10 single point of a slab in our DFT code, 5 runs (48 to 96 atoms): 11 to 71 s each on 16 vCPUs (AMD EPYC)."]}